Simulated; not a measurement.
{"material": "Fm-3m Cu(110) on F-43m LiAlGe(110)", "family": "metals on semiconductors and insulators", "design": {"substrate": "LiAlGe", "film": "Cu", "fit": 1}, "method": "One abrupt interface between two stoichiometric slabs in vacuum, at 0 K, with the film strained to the substrate. Indices are on the axes of each space group's standard setting. Each crystal was relaxed beforehand in r²SCAN+rVV10 in VASP. The learned potential PET-MAD ranked its faces and endings, and with D3 chose the arrangement, and but for magnetic metals and some other magnets set the film's thinning and inner displacements and each slab's far face, which DFT holds as they are. r²SCAN+rVV10 in our DFT code (PAW, 480 eV, dipole correction) relaxed up to 6 Å on each side of the interface, and the same atoms of each slab alone, for up to three pairs of endings. The values are those of the pair with the highest work of separation less the cost of its two cuts, which is the potential's less what the bare slabs gain in DFT. Band edges are those of the unstrained bulk crystals in HSE06, plus any spin–orbit shift from r²SCAN in VASP, lined up by the atoms' potentials in each slab's middle, and followed to the interface along any field there.", "check_against_measurements": {"summary": "The barriers were compared with published measurements on 249 pairs, whatever face was measured and with a pair's two barriers related by its measured gap, and were 0.45 eV off for electrons and 0.53 for holes (root mean square), with the largest misses on wide gaps. Their differences between two substrates under one metal beat predicting none, though for electrons only narrowly without the gaps of over 5 eV, but those between two metals on one substrate didn't: they were 0.44 eV off against 0.38, though 70% of those measured at 0.2 eV or more had the right sign. The works were compared with those of 62 pairs, mostly from liquid drops on ceramics or glass and then raised by 28% (the median by which the solid metals' calculated surface energies exceed their liquids' measured surface tensions), and were 0.76 J/m² too high on average, most of all on nitrides, SiC and diamond, and their differences were worse than predicting none (1.04 against 0.54 J/m²). The dipole is unchecked. Where two metals' barriers were calculated to differ by 0.65 eV or more, the measured difference was typically a third of that, so a ranking of metals is the calculation's, and may not hold in real contacts. The 25 electron barriers that were calculated at 0.6 eV or less, with 1.5 eV or more for holes, were 0.5 eV too low on average. About a fifth of the library was added after this comparison: most of its magnets, ordered alloys and semimetals, every crystal of over 24 atoms, and those with Pr, Nd or a noble gas. Eleven electron barriers with those metals, seven of them Cr's, were then 0.77 eV off, or 0.43 without Cr on BN, which was 2.2 eV too low. Three more were stopped unfinished.", "properties": {"electron barrier": {"bar": "missed, with an error in a change of substrate of 0.63 eV, against a bar of 0.40 and 1.31 for predicting no change", "least_change_taken_as_resolved": "0.65 eV"}, "hole barrier": {"bar": "missed, with an error in a change of substrate of 0.80 eV, against a bar of 0.40 and 1.71 for predicting no change", "least_change_taken_as_resolved": "0.8 eV"}}, "failed": {"a barrier's change between two metals on one substrate": "an error of 0.44 eV, against a bar of 0.40 and 0.38 for predicting no change", "work of separation": "an error in a change of 1.04 J/m², against a bar of 0.45 and 0.54 for predicting no change"}}, "known_limit": "Against measurements of liquid metals on crystals with a gap, this method's works of separation did worse than predicting no change. They are those of ideal, clean faces, and can be many times the measured ones, above all on diamond, SiC and nitrides. Our DFT code often warns that a k-mesh, which is shifted off Γ, lacks the crystal's symmetry. For 107 bulk crystals with that warning, the HSE06 gaps were within 0.1 eV of VASP's. Its effect on the slabs is untested.", "warnings": ["Nothing tests how far the two crystals would react in time, or whether this interface could be grown. Other faces, endings or oxygen contents can give very different values."], "substrate": {"formula": "LiAlGe", "space_group": "F-43m", "lattice_lengths_A": [5.951, 5.951, 5.951], "face": "(110)", "cells_in_the_ending": 1, "outer_planes_before_relaxing": "LiAlGe, LiAlGe at 2.1 Å", "on_the_relaxed_bare_face": "each element's outermost atom lies at a depth of 0.0 Å for Li, 0.2 Å for Ge and 0.8 Å for Al", "hse06_gap_eV": 0.32, "r2scan_rvv10_gap_without_spin_orbit_coupling_eV": 0.25, "spin_orbit_coupling_included": true, "bare_ionisation_energy_eV": 3.89, "bare_electron_affinity_eV": 3.57}, "film": {"formula": "Cu", "space_group": "Fm-3m", "lattice_lengths_A": [3.569, 3.569, 3.569], "face": "(110)", "cells_in_the_ending": 1, "outer_planes_before_relaxing": "Cu, Cu at 1.3 Å, Cu at 2.5 Å", "note": "The lattice lengths are the unstrained crystal's, and the bare levels the strained film's.", "bare_work_function_eV": 4.52}, "fit": "3 cells of Cu(110) on 1 of LiAlGe(110), with [1-1-2] along [1-10], in 25.0 Å² and 63 atoms; the film is strained by −3.7% and −3.7% in the plane and +3.9% along its normal", "values": {"electron_barrier_eV": 0.16, "hole_barrier_eV": 0.17, "work_of_separation_J_per_m2": 2.41, "shortest_distance_across_A": 2.44, "interface_dipole_eV": 0.79}, "standard_errors": {}, "definitions": {"electron_barrier_eV": "The substrate's conduction edge less the Fermi level.", "hole_barrier_eV": "The Fermi level less the substrate's valence edge.", "work_of_separation_J_per_m2": "The energy to part the interface into two relaxed slabs, with the film still strained.", "shortest_distance_across_A": "The shortest distance between an atom of the substrate and one of the film.", "interface_dipole_eV": "How far joining raises the film's levels against the substrate's, from where a common vacuum level puts them."}, "search": ["the learned potential PET-MAD, with D3's dispersion, relaxed 32 placings, and has a work of separation of 2.75 J/m² for this one", "LiAlGe ends, before relaxing and in one cell of its face, in LiAlGe, LiAlGe at 2.1 Å"], "other_endings": [], "bonding": "shortest distance across 2.44 Å (Cu–Li, the film's atom first); contacts within 1.17 times their covalent radii and 0.7 Å of both atoms' shortest: Cu–Li 20.0 per nm² at 2.44–2.76 Å, Cu–Ge 20.0 per nm² at 2.47–2.74 Å, Cu–Al 20.0 per nm² at 2.48–2.67 Å", "structure": {"cell_A": [[4.208, 0.0, 0.0], [0.0, 5.951, 0.0], [0.0, 0.0, 48.0]], "symbols": "Li Al Ge Li Al Ge Li Al Ge Li Al Ge Li Al Ge Li Al Ge Li Al Ge Li Al Ge Li Al Ge Li Al Ge Li Al Ge Cu Cu Cu Cu Cu Cu Cu Cu Cu Cu Cu Cu Cu Cu Cu Cu Cu Cu Cu Cu Cu Cu Cu Cu Cu Cu Cu Cu Cu Cu", "substrate_atoms": 33, "positions_from_the_learned_potential_A": [[4.21, 5.79, 6.79], [4.21, 2.59, 7.57], [2.1, 1.44, 7.01], [2.1, 3.01, 9.25], [2.1, 0.06, 9.15], [0.0, 4.51, 9.19], [0.0, 5.95, 11.32], [0.0, 2.97, 11.31], [2.1, 1.48, 11.34], [2.1, 2.98, 13.42], [2.1, 0.0, 13.42], [0.0, 4.46, 13.42], [0.0, 5.95, 15.52], [0.0, 2.98, 15.52], [2.1, 1.49, 15.52], [2.1, 2.98, 17.63], [2.1, 0.0, 17.63], [0.0, 4.46, 17.63], [0.0, 0.0, 19.73], [0.0, 2.98, 19.73], [2.1, 1.49, 19.73], [2.1, 2.98, 21.84], [2.1, 5.95, 21.84], [0.0, 4.46, 21.84], [4.2, 0.03, 23.91], [4.21, 2.98, 23.94], [2.1, 1.51, 23.92], [2.01, 2.88, 26.16], [2.15, 5.93, 25.95], [4.2, 4.47, 25.99], [0.85, 5.38, 28.22], [3.76, 3.31, 28.26], [2.39, 1.25, 28.21], [3.75, 3.31, 41.21], [1.64, 3.31, 39.99], [3.75, 3.31, 38.67], [1.64, 3.31, 37.38], [3.75, 3.31, 36.1], [1.65, 3.31, 34.8], [3.76, 3.31, 33.51], [1.66, 3.31, 32.21], [3.76, 3.33, 30.9], [1.65, 3.31, 29.56], [0.94, 5.29, 41.21], [3.05, 5.29, 39.99], [0.94, 5.3, 38.67], [3.05, 5.29, 37.38], [0.94, 5.29, 36.1], [3.05, 5.29, 34.81], [0.94, 5.3, 33.52], [3.04, 5.3, 32.24], [0.93, 5.29, 30.93], [3.02, 5.3, 29.64], [2.34, 1.33, 41.21], [0.24, 1.33, 39.99], [2.35, 1.33, 38.67], [0.24, 1.33, 37.38], [2.35, 1.33, 36.1], [0.24, 1.33, 34.8], [2.34, 1.33, 33.52], [0.24, 1.33, 32.2], [2.35, 1.32, 30.93], [0.27, 1.33, 29.59]], "relaxed_positions_A": [[4.21, 5.79, 6.79], [4.21, 2.59, 7.57], [2.1, 1.44, 7.01], [2.1, 3.01, 9.25], [2.1, 0.06, 9.15], [0.0, 4.51, 9.19], [0.0, 5.95, 11.32], [0.0, 2.97, 11.31], [2.1, 1.48, 11.34], [2.1, 2.98, 13.42], [2.1, 0.0, 13.42], [0.0, 4.46, 13.42], [0.0, 5.95, 15.52], [0.0, 2.98, 15.52], [2.1, 1.49, 15.52], [2.1, 2.98, 17.63], [2.1, 0.0, 17.63], [0.0, 4.46, 17.63], [0.0, 0.0, 19.73], [0.0, 2.98, 19.73], [2.1, 1.49, 19.73], [2.1, 2.98, 21.84], [2.1, 5.95, 21.84], [0.0, 4.46, 21.84], [4.21, 0.02, 23.91], [4.21, 2.98, 23.94], [2.1, 1.51, 23.93], [2.02, 2.89, 26.15], [2.14, 5.93, 25.96], [4.19, 4.47, 26.01], [0.88, 5.38, 28.23], [3.76, 3.32, 28.3], [2.42, 1.25, 28.25], [3.75, 3.31, 41.31], [1.65, 3.31, 40.09], [3.75, 3.32, 38.77], [1.65, 3.31, 37.48], [3.75, 3.31, 36.2], [1.65, 3.31, 34.89], [3.76, 3.31, 33.58], [1.65, 3.31, 32.28], [3.75, 3.33, 30.96], [1.64, 3.31, 29.62], [0.95, 5.3, 41.31], [3.05, 5.3, 40.09], [0.95, 5.3, 38.77], [3.05, 5.3, 37.48], [0.95, 5.3, 36.2], [3.05, 5.29, 34.89], [0.95, 5.3, 33.59], [3.05, 5.29, 32.32], [0.94, 5.28, 30.99], [3.04, 5.3, 29.7], [2.35, 1.33, 41.31], [0.24, 1.33, 40.09], [2.35, 1.33, 38.77], [0.25, 1.33, 37.48], [2.35, 1.33, 36.2], [0.25, 1.33, 34.89], [2.35, 1.33, 33.59], [0.25, 1.33, 32.26], [2.36, 1.32, 30.99], [0.28, 1.33, 29.64]], "largest_force_eV_per_A": 0.013}, "run_times": ["structure search with the learned potential PET-MAD and D3 (63 atoms): 147 s on 16 vCPUs (AMD EPYC).", "r²SCAN+rVV10 potentials and edges of a bulk crystal in our DFT code (3 atoms): 5 s on 16 vCPUs (AMD EPYC).", "HSE06 band edges of a bulk crystal in our DFT code (3 atoms): 5 s on 16 vCPUs (AMD EPYC).", "r²SCAN+rVV10 relaxation of a slab in our DFT code, 3 runs (30 to 63 atoms): 28 to 140 s each on 16 vCPUs (AMD EPYC).", "r²SCAN+rVV10 single point of a slab in our DFT code, 3 runs (30 to 63 atoms): 22 to 145 s each on 16 vCPUs (AMD EPYC)."]}